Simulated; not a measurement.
{"formula": "Ra2CePtO6", "space_group": "Fm-3m", "property": "orbital make-up of the electronic states", "method": {"name": "r²SCAN, with Löwdin's projections of the states", "program": "our DFT code", "known_error": "In our tests on 61 crystals, our DFT code and VASP agreed within 0.05 eV on a centre and 1 point on a share nine times in ten, but another choice of orbitals often changes a share by 10 to 60% of itself, and typically moves a centre by 0.1 eV, or by 0.3 for an early metal's d and 0.7 for a metal's p."}, "notes": ["Our DFT code projects the states on free atoms' orbitals, made orthogonal by Löwdin's method, and our own script averages over energy, so counts and shares are approximate.", "A shell's centre is the mean energy of the middle 80% of its filled states, over all its element's atoms, and its marks are the means around their 10% and 90% points. Its count includes its share of the bonds, so a formally empty shell has one too.", "What a shell has below the lowest energy that is counted, as in the 2s bands of N, O and F, is left out, so its count can be short.", "Energies are from the valence-band top, and states are counted down to −12 eV. A shell may have gaps between its marks, so its centre is a mean and needn't be a level. Weight in a distant band can pull a mark far out, and the centre too.", "The shares of the highest filled and the lowest empty state are means over any states that are degenerate with them. Those within 0.3 eV can differ, since a flatter band nearby can outweigh that state.", "The rest of the states lies in shells that aren't named, such as most elements' outer s, or in no orbital, as between the atoms. Most metals' empty p shells aren't projected on, so their neighbours' counts and shares take in part of that weight.", "The empty d shell of Ra is projected on for the shares, and not for the counts.", "The d shells of Ra and Ce are wide enough to take in part of the neighbours' states, so their weight in the filled states can be too high.", "These states are calculated without spin–orbit coupling, which would split Ce 4f and Pt 5d.", "The remaining notes are on the crystal's structure and ground state.", "Nearly all the compounds of Ra from which the hull is built are copies of like elements' compounds, so a missing competing phase is likelier than usual.", "In our tests on compounds of Rh, Ir, Pd, Pt or Au with oxygen or a halogen, the gap in r²SCAN was typically 30 to 50% narrower than HSE06's, which may itself be too wide.", "With spin–orbit coupling a gap in r²SCAN is usually too narrow, so it needn't be nearer the real one than the gap without."], "values": {"filled_shells": {"Ce 5d": {"electrons_per_atom": 1.7, "centre_eV": -3.51, "lower_mark_eV": -7.9, "upper_mark_eV": -1.3}, "Ce 4f": {"electrons_per_atom": 1.0, "centre_eV": -1.91, "lower_mark_eV": -4.0, "upper_mark_eV": -0.3}, "Pt 5d": {"electrons_per_atom": 7.6, "centre_eV": -3.55, "lower_mark_eV": -5.7, "upper_mark_eV": -0.3}, "O 2p": {"electrons_per_atom": 4.9, "centre_eV": -2.62, "lower_mark_eV": -5.2, "upper_mark_eV": -0.9}}, "shares_within_0.3_eV_of_the_valence_band_top_percent": {"O 2p": 52, "Pt 5d": 40, "Ce 4f": 3, "Ra 6d": 3, "the rest": 2}, "shares_within_0.3_eV_of_the_conduction_band_bottom_percent": {"Ce 4f": 91, "O 2p": 4, "Pt 5d": 3, "the rest": 1}, "shares_of_the_highest_filled_state_percent": {"O 2p": 55, "Pt 5d": 41, "Ra 6d": 2, "the rest": 1}, "shares_of_the_lowest_empty_state_percent": {"Ce 4f": 100}}, "structure": {"cell": {"a": 8.517}, "sites": [["Ra", "8c", 0.25, 0.25, 0.25], ["Ce", "4a", 0, 0, 0], ["Pt", "4b", 0.5, 0.5, 0.5], ["O", "24e", 0.2615, 0, 0]], "relaxed_in": "r²SCAN", "starting_structure": "a guess, made by putting other elements into another crystal's structure, with its cell estimated from like compounds, by learned potentials and a fit to DFT's volumes"}, "ground_state": {"method": "r²SCAN", "program": "our DFT code", "energy_above_hull_meV_per_atom": 0, "magnetic_order": "none"}, "run_times": {"this_property": ["Our DFT code, r²SCAN single point with density of states, 2 runs (10 atoms, 5×5×5 k-mesh, 11×11×11 k-mesh for the density of states): 13 to 16 s each on 16 vCPUs (Intel Xeon).", "Of these, the runs added for the analysis of the shells (methods run: r²SCAN) used 4.3 vCPU-minutes.", "Of these, the runs added for the analysis of the band edges (methods run: r²SCAN) used 3.5 vCPU-minutes.", "A calculation may also rest on runs that weren't added for it."]}}